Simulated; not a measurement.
{"step": "Ti(N(CH3)2)2(NH2)Cl* → Ti(N(CH3)2)2(NH2)* + Cl*", "face": "TiN(100)", "method": "r²SCAN+rVV10 single points in two plane-wave PAW programs, our DFT code and VASP 6.6.1 (at 600 eV, mostly on its GW or hard potentials, with real-space projectors and from a rough start in RPBE), on a saddle and the minima on its two sides, as rev-vdW-DF2 made them from a learned potential's path. They share the slab of 96 atoms, the k-mesh and the smearing. Both values are without spin, so that they can be compared. rev-vdW-DF2 found no moment at the saddle, though r²SCAN may have a lower, magnetic state. The minima needn't be the lowest states of the reactants and products, and a star marks what is adsorbed. This tests the programs, and says nothing of the functional's own error.", "bonded": {"before": "Ti to 1 N and 4 Ti; N to 1 Ti (×2); Cl to 1 Ti", "top": "Ti to 1 N and 4 Ti; N to 1 Ti (×2); Cl to 2 Ti", "after": "Ti to 1 N and 4 Ti; N to 1 Ti (×2); Cl to 1 Ti"}, "top_above_the_minimum_before_it_eV": {"our DFT code": 0.607, "VASP": 0.606, "difference": "0.001 eV, 0.2% of their mean size"}, "top_above_the_minimum_after_it_eV": {"our DFT code": 0.21, "VASP": 0.21, "difference": "0.000 eV, 0.0% of their mean size"}, "run_times": ["r²SCAN+rVV10 single point on a slab in our DFT code, with a search for lower electronic states, 3 runs (119 atoms): 347 to 779 s each on 16 vCPUs (Intel Xeon)."]}